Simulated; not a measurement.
{"material": "Pnma SrCO₃(001) on I4/mmm Ba₂PbO₄(112)", "family": "junctions of semiconductors and insulators", "design": {"substrate": "Ba2PbO4", "film": "SrCO3", "fit": 1}, "method": "One abrupt interface between two stoichiometric slabs in vacuum, at 0 K, with the film strained to the substrate. Indices are on the axes of each space group's standard setting. Each crystal was relaxed beforehand in r²SCAN+rVV10 in VASP. The learned potential PET-MAD ranked its faces and endings, and with D3 chose the arrangement, and but for magnetic metals and some other magnets set the film's thinning and inner displacements and each slab's far face, which DFT holds as they are. r²SCAN+rVV10 in our DFT code (PAW, 480 eV, dipole correction) relaxed up to 6 Å on each side of the interface, and the same atoms of each slab alone, for up to three pairs of endings. The values are those of the pair with the highest work of separation less the cost of its two cuts, which is the potential's less what the bare slabs gain in DFT. Band edges are those of the unstrained bulk crystals in HSE06, plus any spin–orbit shift from r²SCAN in VASP, lined up by the atoms' potentials in each slab's middle, and followed to the interface along any field there.", "check_against_measurements": {"summary": "The valence offsets were compared with published measurements on 103 pairs, whatever face was measured, and the conduction offsets on 40, many of them derived from measured gaps. They were 0.91 and 0.93 eV off (root mean square). Half of the valence offsets were within 0.38 eV, but 19 missed by over 1 eV, and the worst by 3.9 eV. Sorted afterwards, those with a face that is said to be made neutral by a partly filled plane, or with a warning of a field, did no better than predicting no change, and those with a gap of over 6 eV were about 1.2 eV off. The work and the dipole are unchecked. About a fifth of the library was added after this comparison: most of its magnets, ordered alloys and semimetals, every crystal of over 24 atoms, and those with Pr, Nd or a noble gas.", "properties": {"valence offset": {"bar": "missed, with a mean error in a change of 0.92 eV, against a bar of 0.35 and 1.76 for predicting no change", "least_change_taken_as_resolved": "0.95 eV"}, "conduction offset": {"bar": "missed, with a mean error in a change of 0.70 eV, against a bar of 0.35 and 1.42 for predicting no change", "least_change_taken_as_resolved": "0.95 eV"}}}, "known_limit": "Our DFT code often warns that a k-mesh, which is shifted off Γ, lacks the crystal's symmetry. For 107 bulk crystals with that warning, the HSE06 gaps were within 0.1 eV of VASP's. Its effect on the slabs is untested.", "warnings": ["Nothing tests how far the two crystals would react in time, or whether this interface could be grown. Other faces, endings or oxygen contents can give very different values."], "caution": "Some of these results are doubtful; see the notes after them.", "substrate": {"formula": "Ba2PbO4", "space_group": "I4/mmm", "lattice_lengths_A": [4.31, 4.31, 13.245], "face": "(112)", "cells_in_the_ending": 1, "outer_planes_before_relaxing": "O, BaO at 0.5 Å, Pb at 1.4 Å, BaO at 2.2 Å (the cut goes through a plane of O₂, and leaves it partly filled, with O)", "on_the_relaxed_bare_face": "each element's outermost atom lies at a depth of 0.0 Å for O, 0.3 Å for Ba and 0.9 Å for Pb", "hse06_gap_eV": 2.41, "r2scan_rvv10_gap_without_spin_orbit_coupling_eV": 1.74, "spin_orbit_coupling_included": true, "bare_ionisation_energy_eV": 6.02, "bare_electron_affinity_eV": 3.61}, "film": {"formula": "SrCO3", "space_group": "Pnma", "lattice_lengths_A": [5.914, 5.107, 8.407], "face": "(001)", "cells_in_the_ending": 1, "outer_planes_before_relaxing": "SrO, O₂ at 0.8 Å, C₂ at 1.4 Å, O₂ at 2.0 Å", "on_the_relaxed_bare_face": "each element's outermost atom lies at a depth of 0.0 Å for O, 0.2 Å for Sr and 1.3 Å for C", "note": "The lattice lengths are the unstrained crystal's, and the bare levels the strained film's.", "hse06_gap_eV": 6.4, "r2scan_rvv10_gap_without_spin_orbit_coupling_eV": 5.05, "spin_orbit_coupling_included": true, "bare_ionisation_energy_eV": 5.6, "bare_electron_affinity_eV": -0.8}, "fit": "3 cells of SrCO₃(001) on 2 of Ba₂PbO₄(112), with [100] along [1-10], in 88.9 Å² and 248 atoms; the film is strained by +3.1% and −4.8% in the plane and +1.8% along its normal", "values": {"valence_offset_eV": -0.92, "conduction_offset_eV": 3.08, "work_of_separation_J_per_m2": 0.87, "shortest_distance_across_A": 2.37, "interface_dipole_eV": -1.33, "alignment": "straddling (type I), with the lower conduction edge in Ba₂PbO₄ and the higher valence edge in Ba₂PbO₄"}, "standard_errors": {}, "definitions": {"valence_offset_eV": "The film's valence edge less the substrate's.", "conduction_offset_eV": "The film's conduction edge less the substrate's.", "work_of_separation_J_per_m2": "The energy to part the interface into two relaxed slabs, with the film still strained.", "shortest_distance_across_A": "The shortest distance between an atom of the substrate and one of the film.", "interface_dipole_eV": "How far joining raises the film's levels against the substrate's, from where a common vacuum level puts them."}, "search": ["the learned potential PET-MAD, with D3's dispersion, relaxed 32 placings, and has a work of separation of 0.96 J/m² for this one", "Ba₂PbO₄ ends, before relaxing and in one cell of its face, in O, BaO at 0.5 Å, Pb at 1.4 Å, BaO at 2.2 Å (the cut goes through a plane of O₂, and leaves it partly filled, with O)", "SrCO₃ ends, before relaxing and in one cell of its face, in SrO, O₂ at 0.8 Å, C₂ at 1.4 Å, O₂ at 2.0 Å"], "other_endings": [], "bonding": "shortest distance across 2.37 Å (Sr–O, the film's atom first); contacts within 1.17 times their covalent radii and 0.7 Å of both atoms' shortest: Sr–O 4.5 per nm² at 2.37–2.49 Å, O–Ba 7.9 per nm² at 2.77–3.28 Å, C–Ba 2.3 per nm² at 3.18–3.32 Å", "structure": {"cell_A": [[6.096, 0.0, 0.0], [0.0, 14.58, 0.0], [0.0, 0.0, 53.76]], "symbols": "O O Ba Pb Ba O O O O Ba Pb Ba O O O O Ba Pb Ba O O O O Ba Pb Ba O O O O Ba Pb Ba O O O O Ba Pb Ba O O O O Ba Pb Ba O O O O Ba Pb Ba O O O O Ba Pb Ba O O O O Ba Pb Ba O O O O Ba Pb Ba O O O O Ba Pb Ba O O O O Ba Pb Ba O O O O Ba Pb Ba O O Sr O O O C C O O O Sr Sr O O O C C O O O Sr Sr O O O C C O O O Sr Sr O O O C C O O O Sr Sr O O O C C O O O Sr Sr O O O C C O O O Sr Sr O O O C C O O O Sr Sr O O O C C O O O Sr Sr O O O C C O O O Sr Sr O O O C C O O O Sr Sr O O O C C O O O Sr Sr O O O C C O O O Sr Sr O O O C C O O O Sr Sr O O O C C O O O Sr Sr O O O C C O O O Sr", "substrate_atoms": 98, "positions_from_the_learned_potential_A": [[3.91, 0.86, 6.66], [0.31, 6.03, 6.66], [2.89, 5.89, 6.92], [5.83, 0.52, 7.5], [2.93, 2.06, 8.66], [0.14, 2.34, 8.45], [1.6, 7.07, 8.95], [4.74, 6.99, 9.18], [3.04, 4.48, 9.41], [0.04, 4.71, 9.51], [3.05, 6.4, 10.4], [0.02, 0.81, 11.24], [3.05, 1.07, 11.32], [4.57, 5.73, 11.8], [1.52, 5.73, 11.8], [0.0, 3.13, 12.28], [3.05, 3.36, 12.38], [6.1, 5.1, 13.18], [3.05, 6.84, 13.98], [6.1, 7.06, 14.09], [1.52, 4.46, 14.57], [4.57, 4.46, 14.57], [3.05, 1.86, 15.05], [6.1, 2.08, 15.15], [3.05, 3.82, 15.95], [0.0, 5.56, 16.75], [3.05, 5.79, 16.86], [4.57, 3.19, 17.34], [1.52, 3.19, 17.34], [0.0, 0.59, 17.82], [3.05, 0.81, 17.92], [6.1, 2.55, 18.72], [3.05, 4.29, 19.52], [6.1, 4.51, 19.62], [1.54, 1.86, 20.09], [4.54, 1.85, 20.03], [2.86, 6.65, 20.69], [0.07, 6.87, 20.55], [3.08, 1.33, 21.57], [0.08, 3.16, 22.16], [3.1, 3.39, 22.1], [4.74, 1.08, 22.98], [1.55, 1.05, 23.09], [0.45, 5.39, 23.32], [3.11, 5.57, 23.23], [6.09, 14.43, 24.09], [2.98, 1.6, 25.5], [1.47, 14.26, 25.55], [4.52, 6.26, 25.35], [3.91, 8.15, 6.66], [0.31, 13.32, 6.66], [2.89, 13.18, 6.92], [5.83, 7.81, 7.5], [2.93, 9.35, 8.66], [0.14, 9.63, 8.45], [1.6, 14.36, 8.95], [4.74, 14.28, 9.18], [3.04, 11.77, 9.41], [0.04, 12.0, 9.51], [3.05, 13.69, 10.4], [0.02, 8.1, 11.24], [3.05, 8.36, 11.32], [4.57, 13.02, 11.8], [1.52, 13.02, 11.8], [0.0, 10.42, 12.28], [3.05, 10.65, 12.38], [6.1, 12.39, 13.18], [3.05, 14.13, 13.98], [6.1, 14.35, 14.09], [1.52, 11.75, 14.57], [4.57, 11.75, 14.57], [3.05, 9.15, 15.05], [6.1, 9.37, 15.15], [3.05, 11.11, 15.95], [0.0, 12.85, 16.75], [3.05, 13.08, 16.86], [4.57, 10.48, 17.34], [1.52, 10.48, 17.34], [0.0, 7.88, 17.82], [3.05, 8.1, 17.92], [6.1, 9.84, 18.72], [3.05, 11.58, 19.52], [6.1, 11.8, 19.62], [1.46, 9.23, 20.25], [4.48, 9.18, 20.02], [3.08, 13.88, 20.88], [0.01, 14.13, 20.62], [3.07, 8.61, 21.62], [6.08, 10.3, 22.4], [3.19, 10.59, 22.36], [4.83, 7.77, 22.59], [1.86, 8.03, 23.46], [0.21, 12.73, 22.92], [2.96, 12.86, 23.58], [6.07, 7.22, 24.25], [3.17, 8.37, 25.85], [5.71, 9.11, 25.14], [4.51, 14.11, 25.4], [2.72, 4.85, 46.93], [3.6, 7.29, 47.1], [0.79, 8.4, 46.3], [0.79, 6.17, 46.32], [3.8, 7.28, 45.84], [0.78, 7.28, 45.69], [3.84, 8.38, 45.17], [3.86, 6.17, 45.19], [0.71, 7.27, 44.39], [5.87, 4.85, 44.28], [2.84, 7.28, 42.94], [1.91, 4.82, 42.84], [5.13, 3.74, 42.07], [4.66, 5.91, 42.04], [1.85, 4.82, 41.56], [4.89, 4.82, 41.4], [2.09, 3.75, 40.89], [1.61, 5.9, 40.92], [4.94, 4.82, 40.11], [5.89, 7.27, 40.01], [2.81, 4.83, 38.67], [3.76, 7.28, 38.57], [0.52, 8.35, 37.79], [1.0, 6.19, 37.76], [3.81, 7.28, 37.28], [0.76, 7.28, 37.13], [3.56, 8.35, 36.61], [4.05, 6.19, 36.64], [0.71, 7.28, 35.83], [5.86, 4.83, 35.73], [2.84, 7.27, 34.4], [1.89, 4.82, 34.3], [5.13, 3.74, 33.51], [4.66, 5.91, 33.48], [1.85, 4.82, 33.0], [4.89, 4.82, 32.85], [2.09, 3.75, 32.34], [1.61, 5.9, 32.37], [4.95, 4.82, 31.56], [5.9, 7.27, 31.5], [2.72, 4.88, 30.06], [3.76, 7.25, 30.2], [1.63, 8.46, 28.16], [0.86, 6.58, 29.1], [4.08, 7.29, 28.95], [1.22, 7.24, 28.06], [4.58, 8.36, 28.46], [3.86, 6.26, 28.23], [1.17, 6.7, 26.89], [5.57, 4.92, 27.15], [2.72, 9.71, 46.93], [3.6, 12.15, 47.1], [0.79, 13.26, 46.3], [0.79, 11.03, 46.32], [3.8, 12.14, 45.84], [0.78, 12.14, 45.69], [3.84, 13.24, 45.17], [3.86, 11.03, 45.19], [0.71, 12.13, 44.39], [5.87, 9.71, 44.28], [2.84, 12.14, 42.94], [1.91, 9.68, 42.84], [5.13, 8.6, 42.07], [4.66, 10.77, 42.04], [1.85, 9.68, 41.56], [4.89, 9.68, 41.4], [2.09, 8.61, 40.89], [1.61, 10.76, 40.92], [4.94, 9.68, 40.11], [5.89, 12.13, 40.01], [2.81, 9.69, 38.67], [3.76, 12.14, 38.57], [0.52, 13.21, 37.79], [1.0, 11.05, 37.76], [3.81, 12.14, 37.28], [0.76, 12.14, 37.13], [3.56, 13.21, 36.61], [4.05, 11.05, 36.64], [0.71, 12.14, 35.83], [5.86, 9.69, 35.73], [2.84, 12.13, 34.4], [1.89, 9.68, 34.3], [5.13, 8.6, 33.51], [4.66, 10.77, 33.48], [1.85, 9.68, 33.0], [4.89, 9.68, 32.85], [2.09, 8.61, 32.34], [1.61, 10.76, 32.37], [4.97, 9.66, 31.57], [5.86, 12.13, 31.52], [2.85, 9.68, 30.13], [3.7, 12.02, 30.07], [0.86, 13.22, 29.49], [0.78, 10.99, 29.45], [3.84, 12.08, 28.78], [0.9, 12.12, 28.82], [3.99, 13.22, 28.25], [3.8, 10.98, 28.09], [0.95, 12.15, 27.55], [5.93, 10.03, 27.32], [2.72, 14.57, 46.93], [3.6, 2.43, 47.1], [0.79, 3.54, 46.3], [0.79, 1.31, 46.32], [3.8, 2.42, 45.84], [0.78, 2.42, 45.69], [3.84, 3.52, 45.17], [3.86, 1.31, 45.19], [0.71, 2.41, 44.39], [5.87, 14.57, 44.28], [2.84, 2.42, 42.94], [1.91, 14.54, 42.84], [5.13, 13.46, 42.07], [4.66, 1.05, 42.04], [1.85, 14.54, 41.56], [4.89, 14.54, 41.4], [2.09, 13.47, 40.89], [1.61, 1.04, 40.92], [4.94, 14.54, 40.11], [5.89, 2.41, 40.01], [2.81, 14.55, 38.67], [3.76, 2.42, 38.57], [0.52, 3.49, 37.79], [1.0, 1.33, 37.76], [3.81, 2.42, 37.28], [0.76, 2.42, 37.13], [3.56, 3.49, 36.61], [4.05, 1.33, 36.64], [0.71, 2.42, 35.83], [5.86, 14.55, 35.73], [2.84, 2.41, 34.4], [1.89, 14.54, 34.3], [5.13, 13.46, 33.51], [4.66, 1.05, 33.48], [1.85, 14.54, 33.0], [4.89, 14.54, 32.85], [2.09, 13.47, 32.34], [1.61, 1.04, 32.37], [4.95, 14.55, 31.56], [5.91, 2.43, 31.4], [2.86, 14.57, 30.12], [3.8, 2.51, 29.91], [0.65, 3.66, 29.1], [0.95, 1.47, 29.12], [3.82, 2.44, 28.61], [0.77, 2.55, 28.46], [3.65, 3.5, 27.92], [3.95, 1.3, 28.05], [0.66, 2.53, 27.17], [5.96, 14.42, 27.42]], "relaxed_positions_A": [[3.91, 0.86, 6.66], [0.31, 6.03, 6.66], [2.89, 5.89, 6.92], [5.83, 0.52, 7.5], [2.93, 2.06, 8.66], [0.14, 2.34, 8.45], [1.6, 7.07, 8.95], [4.74, 6.99, 9.18], [3.04, 4.48, 9.41], [0.04, 4.71, 9.51], [3.05, 6.4, 10.4], [0.02, 0.81, 11.24], [3.05, 1.07, 11.32], [4.57, 5.73, 11.8], [1.52, 5.73, 11.8], [0.0, 3.13, 12.28], [3.05, 3.36, 12.38], [6.1, 5.1, 13.18], [3.05, 6.84, 13.98], [6.1, 7.06, 14.09], [1.52, 4.46, 14.57], [4.57, 4.46, 14.57], [3.05, 1.86, 15.05], [6.1, 2.08, 15.15], [3.05, 3.82, 15.95], [0.0, 5.56, 16.75], [3.05, 5.79, 16.86], [4.57, 3.19, 17.34], [1.52, 3.19, 17.34], [0.0, 0.59, 17.82], [3.05, 0.81, 17.92], [6.1, 2.55, 18.72], [3.05, 4.29, 19.52], [6.1, 4.51, 19.62], [1.55, 1.88, 20.07], [4.54, 1.85, 20.02], [2.87, 6.67, 20.68], [0.07, 6.88, 20.56], [3.08, 1.36, 21.56], [0.06, 3.18, 22.12], [3.14, 3.42, 22.08], [4.73, 1.1, 22.94], [1.53, 1.1, 23.06], [0.46, 5.43, 23.28], [3.11, 5.6, 23.21], [6.1, 14.48, 24.08], [2.97, 1.66, 25.47], [1.48, 14.29, 25.52], [4.52, 6.26, 25.34], [3.91, 8.15, 6.66], [0.31, 13.32, 6.66], [2.89, 13.18, 6.92], [5.83, 7.81, 7.5], [2.93, 9.35, 8.66], [0.14, 9.63, 8.45], [1.6, 14.36, 8.95], [4.74, 14.28, 9.18], [3.04, 11.77, 9.41], [0.04, 12.0, 9.51], [3.05, 13.69, 10.4], [0.02, 8.1, 11.24], [3.05, 8.36, 11.32], [4.57, 13.02, 11.8], [1.52, 13.02, 11.8], [0.0, 10.42, 12.28], [3.05, 10.65, 12.38], [6.1, 12.39, 13.18], [3.05, 14.13, 13.98], [6.1, 14.35, 14.09], [1.52, 11.75, 14.57], [4.57, 11.75, 14.57], [3.05, 9.15, 15.05], [6.1, 9.37, 15.15], [3.05, 11.11, 15.95], [0.0, 12.85, 16.75], [3.05, 13.08, 16.86], [4.57, 10.48, 17.34], [1.52, 10.48, 17.34], [0.0, 7.88, 17.82], [3.05, 8.1, 17.92], [6.1, 9.84, 18.72], [3.05, 11.58, 19.52], [6.1, 11.8, 19.62], [1.47, 9.24, 20.23], [4.49, 9.18, 20.02], [3.06, 13.91, 20.86], [0.01, 14.14, 20.61], [3.07, 8.63, 21.61], [6.08, 10.32, 22.39], [3.2, 10.63, 22.31], [4.82, 7.8, 22.6], [1.85, 8.07, 23.44], [0.19, 12.77, 22.91], [2.99, 12.91, 23.55], [6.06, 7.24, 24.25], [3.16, 8.39, 25.83], [5.73, 9.12, 25.13], [4.49, 14.21, 25.36], [2.73, 4.8, 46.89], [3.62, 7.23, 47.06], [0.8, 8.35, 46.25], [0.81, 6.12, 46.28], [3.81, 7.23, 45.8], [0.79, 7.23, 45.65], [3.86, 8.33, 45.13], [3.87, 6.12, 45.14], [0.72, 7.22, 44.35], [5.88, 4.8, 44.24], [2.86, 7.22, 42.9], [1.92, 4.77, 42.8], [5.15, 3.69, 42.03], [4.67, 5.85, 42.0], [1.86, 4.77, 41.51], [4.9, 4.77, 41.36], [2.1, 3.69, 40.85], [1.62, 5.85, 40.88], [4.95, 4.76, 40.07], [5.9, 7.22, 39.97], [2.82, 4.78, 38.63], [3.77, 7.23, 38.53], [0.53, 8.3, 37.75], [1.01, 6.14, 37.72], [3.82, 7.22, 37.23], [0.77, 7.22, 37.09], [3.57, 8.3, 36.57], [4.06, 6.14, 36.6], [0.73, 7.23, 35.79], [5.87, 4.77, 35.69], [2.86, 7.21, 34.35], [1.91, 4.76, 34.25], [5.15, 3.69, 33.47], [4.67, 5.85, 33.44], [1.86, 4.77, 32.96], [4.9, 4.77, 32.81], [2.1, 3.69, 32.29], [1.62, 5.85, 32.32], [4.96, 4.77, 31.52], [5.91, 7.22, 31.46], [2.71, 4.82, 30.04], [3.73, 7.2, 30.21], [1.65, 8.38, 28.21], [0.81, 6.47, 29.03], [4.05, 7.24, 28.95], [1.21, 7.18, 28.04], [4.57, 8.3, 28.47], [3.8, 6.23, 28.22], [1.17, 6.71, 26.83], [5.56, 4.93, 27.17], [2.73, 9.66, 46.89], [3.62, 12.09, 47.06], [0.8, 13.21, 46.25], [0.81, 10.98, 46.28], [3.81, 12.09, 45.8], [0.79, 12.09, 45.65], [3.86, 13.19, 45.13], [3.87, 10.98, 45.14], [0.72, 12.08, 44.35], [5.88, 9.66, 44.24], [2.86, 12.08, 42.9], [1.92, 9.63, 42.8], [5.15, 8.55, 42.03], [4.67, 10.71, 42.0], [1.86, 9.63, 41.51], [4.9, 9.63, 41.36], [2.1, 8.55, 40.85], [1.62, 10.71, 40.88], [4.95, 9.62, 40.07], [5.9, 12.08, 39.97], [2.82, 9.64, 38.63], [3.77, 12.09, 38.53], [0.53, 13.16, 37.75], [1.01, 11.0, 37.72], [3.82, 12.08, 37.23], [0.77, 12.08, 37.09], [3.57, 13.16, 36.57], [4.06, 11.0, 36.6], [0.73, 12.09, 35.79], [5.87, 9.63, 35.69], [2.86, 12.07, 34.35], [1.91, 9.62, 34.25], [5.15, 8.55, 33.47], [4.67, 10.71, 33.44], [1.86, 9.63, 32.96], [4.9, 9.63, 32.81], [2.1, 8.55, 32.29], [1.62, 10.71, 32.32], [4.99, 9.62, 31.52], [5.88, 12.08, 31.47], [2.88, 9.66, 30.11], [3.78, 11.97, 29.98], [0.85, 13.19, 29.43], [0.85, 10.97, 29.41], [3.84, 12.03, 28.67], [0.89, 12.09, 28.77], [3.92, 13.16, 28.12], [3.8, 10.92, 28.01], [0.87, 12.1, 27.49], [5.96, 9.91, 27.35], [2.73, 14.52, 46.89], [3.62, 2.37, 47.06], [0.8, 3.49, 46.25], [0.81, 1.26, 46.28], [3.81, 2.37, 45.8], [0.79, 2.37, 45.65], [3.86, 3.47, 45.13], [3.87, 1.26, 45.14], [0.72, 2.36, 44.35], [5.88, 14.52, 44.24], [2.86, 2.36, 42.9], [1.92, 14.49, 42.8], [5.15, 13.41, 42.03], [4.67, 0.99, 42.0], [1.86, 14.49, 41.51], [4.9, 14.49, 41.36], [2.1, 13.41, 40.85], [1.62, 0.99, 40.88], [4.95, 14.48, 40.07], [5.9, 2.36, 39.97], [2.82, 14.5, 38.63], [3.77, 2.37, 38.53], [0.53, 3.44, 37.75], [1.01, 1.28, 37.72], [3.82, 2.36, 37.23], [0.77, 2.36, 37.09], [3.57, 3.44, 36.57], [4.06, 1.28, 36.6], [0.73, 2.37, 35.79], [5.87, 14.49, 35.69], [2.86, 2.35, 34.35], [1.91, 14.48, 34.25], [5.15, 13.41, 33.47], [4.67, 0.99, 33.44], [1.86, 14.49, 32.96], [4.9, 14.49, 32.81], [2.1, 13.41, 32.29], [1.62, 0.99, 32.32], [4.96, 14.49, 31.52], [5.9, 2.37, 31.37], [2.87, 14.52, 30.06], [3.79, 2.47, 29.88], [0.64, 3.61, 29.1], [0.95, 1.41, 29.08], [3.8, 2.4, 28.59], [0.76, 2.51, 28.43], [3.64, 3.46, 27.89], [3.94, 1.26, 28.03], [0.63, 2.51, 27.15], [5.93, 14.39, 27.38]], "largest_force_eV_per_A": 0.075}, "notes_on_the_results": {"warnings": ["Ba₂PbO₄'s bare levels, and so the dipole, are those of its partly filled plane, and may be far from a real surface's. So may the line-up, where the crystals hardly bond.", "The joined cell has rearranged, moving an atom of O in Ba₂PbO₄ by 2.7 Å and an atom of O in SrCO₃ by 1.5 Å, and another search could end elsewhere."]}, "run_times": ["structure search with the learned potential PET-MAD and D3 (248 atoms): 1,292 s on 16 vCPUs (AMD EPYC).", "r²SCAN+rVV10 potentials and edges of a bulk crystal in our DFT code, 2 runs (7 to 20 atoms): 7 to 9 s each on 16 vCPUs (AMD EPYC, Intel Xeon).", "HSE06 band edges of a bulk crystal in our DFT code, 2 runs (7 to 20 atoms): 9 to 12 s each on 16 vCPUs (AMD EPYC, Intel Xeon).", "r²SCAN+rVV10 relaxation of a slab in our DFT code, 3 runs (98 to 248 atoms): 176 to 2,209 s each on 16 vCPUs (Intel Xeon).", "r²SCAN+rVV10 single point of a slab in our DFT code, 3 runs (98 to 248 atoms): 54 to 760 s each on 16 vCPUs (AMD EPYC, Intel Xeon)."]}